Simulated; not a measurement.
{"series": "Selective deposition: TiI₄ [titanium tetraiodide] on a layer of aniline on each surface", "what_changes": "the surface", "about": "These values are gathered from the members' own records, and the series may have further members that aren't given here. A pair of members is compared in the methods that have both. The methods disagree on it if two put it in opposite orders, each by more than any stated margin, and it's otherwise too close to tell if one is within that margin. Signs are counted likewise. A percentage is null where the mean size is within the margin. Agreement between methods doesn't show that they're right.", "quantities": [{"quantity": "the whole precursor's adsorption energy on the full layer, in eV", "methods_and_checks": ["Plane-wave PAW DFT on slabs in the DFT code. Learned potentials proposed the structures, r²SCAN+rVV10 converged them, and any other method is a single point on those. Energies have no zero-point terms. Each member has the fastest of its searched reactions, by transition-state theory at 250 °C and 10 Pa, so the sort can change along the series. A product can fall back until its by-product leaves, or until a further step uses it up, which is assumed to take a second. An H atom that splits off an arriving molecule on a metal is assumed not to return. The layer is one packing in a small periodic cell, on an ideal slab, and a missing molecule repeats in every cell. A real layer has a range of gaps, and boundaries and dirt, and can spread aside to make room. A co-reactant can also change it, as by hydrolysing a silane's remaining ligands. So these numbers don't say whether a real film grows. No barrier in a layer has been checked against a measurement. Forty cases on layers were searched again, from another seed and with twice the effort. In r²SCAN+rVV10, 76 bound states moved by 0.06 eV on average (5% of the binding), and three were lower by 0.2 to 0.9 eV. 126 reactions' tops moved by 0.15 eV (13% of their mean distance from the gas's level): 12 were lower by 0.2 to 1.3 eV, and 14 higher by 0.2 to 1.0. So the fastest rate at 250 °C moved over a hundredfold on 17 of 75 faces. Both searches share their potentials and their rules for sites, and can miss the same path. These are calculated steps on ideal slabs, and no forecast of whether or where a film grows, even where the methods agree. A rule that we built on such steps called 22 of 50 published cases of selective deposition rightly (44%), where always saying “no selectivity” gets 25."], "members": [{"member": "bare Cu(111)", "r²SCAN+rVV10": -0.47, "rev-vdW-DF2": -0.45, "optB88-vdW": -0.63}, {"member": "bare Ru(0001)", "r²SCAN+rVV10": -3.57, "rev-vdW-DF2": -3.12, "optB88-vdW": -2.9}, {"member": "bare TiN(100)", "r²SCAN+rVV10": -0.53, "rev-vdW-DF2": -0.45, "optB88-vdW": -0.64}], "agreement": {"margin": 0.1, "all methods": {"on_each_member's_sign": {"agree": 3, "disagree": 0}, "on_each_pair's_order": {"agree": 2, "disagree": 0, "too_close_to_tell": 1}}, "rev-vdW-DF2 against r²SCAN+rVV10": {"on_each_member's_sign": {"agree": 3, "disagree": 0}, "on_each_pair's_order": {"agree": 2, "disagree": 0, "too_close_to_tell": 1}, "mean_difference": 0.183, "mean_absolute_difference_as_percent_of_the_mean_size": 12.0, "mean_absolute_difference_in_changes_between_members_as_percent_of_their_mean_size": 13.9}, "optB88-vdW against r²SCAN+rVV10": {"on_each_member's_sign": {"agree": 3, "disagree": 0}, "on_each_pair's_order": {"agree": 2, "disagree": 0, "too_close_to_tell": 1}, "mean_difference": 0.133, "mean_absolute_difference_as_percent_of_the_mean_size": 20.6, "mean_absolute_difference_in_changes_between_members_as_percent_of_their_mean_size": 26.8}}}, {"quantity": "the energy of the fastest reaction's top on the full layer, from the reactants, in eV", "methods_and_checks": ["Plane-wave PAW DFT on slabs in the DFT code. Learned potentials proposed the structures, r²SCAN+rVV10 converged them, and any other method is a single point on those. Energies have no zero-point terms. Each member has the fastest of its searched reactions, by transition-state theory at 250 °C and 10 Pa, so the sort can change along the series. A product can fall back until its by-product leaves, or until a further step uses it up, which is assumed to take a second. An H atom that splits off an arriving molecule on a metal is assumed not to return. The layer is one packing in a small periodic cell, on an ideal slab, and a missing molecule repeats in every cell. A real layer has a range of gaps, and boundaries and dirt, and can spread aside to make room. A co-reactant can also change it, as by hydrolysing a silane's remaining ligands. So these numbers don't say whether a real film grows. No barrier in a layer has been checked against a measurement. Forty cases on layers were searched again, from another seed and with twice the effort. In r²SCAN+rVV10, 76 bound states moved by 0.06 eV on average (5% of the binding), and three were lower by 0.2 to 0.9 eV. 126 reactions' tops moved by 0.15 eV (13% of their mean distance from the gas's level): 12 were lower by 0.2 to 1.3 eV, and 14 higher by 0.2 to 1.0. So the fastest rate at 250 °C moved over a hundredfold on 17 of 75 faces. Both searches share their potentials and their rules for sites, and can miss the same path. These are calculated steps on ideal slabs, and no forecast of whether or where a film grows, even where the methods agree. A rule that we built on such steps called 22 of 50 published cases of selective deposition rightly (44%), where always saying “no selectivity” gets 25."], "members": [{"member": "bare Cu(111)", "note": "TiI₄ → TiI₃* + I*. Its top is a constrained structure, and no saddle. The single point of the reaction's top lies 0.06 eV below the run that made its structure, so the two are probably in different electronic states.", "rev-vdW-DF2": 3.76, "optB88-vdW": 3.61}, {"member": "bare Ru(0001)", "note": "TiI₄ → TiI₃* + I*. Its top is a constrained structure, and no saddle. Somewhere on its path inhibitors have moved across the face, with no barrier calculated for that. Somewhere on its path other bonds changed too, or an inhibitor was pushed up.", "r²SCAN+rVV10": -4.67, "rev-vdW-DF2": -4.18, "optB88-vdW": -4.21}, {"member": "bare TiN(100)", "note": "[C₆H₆N]* + TiI₄ → I* + [C₆H₆N]TiI₃*, where the inhibitor's group is in square brackets. Its top is a constrained structure, and no saddle. Its product has no bond to the surface, and may desorb. Somewhere on its path other bonds changed too, or an inhibitor was pushed up.", "r²SCAN+rVV10": 1.61, "rev-vdW-DF2": 1.95, "optB88-vdW": 1.66}]}, {"quantity": "the whole precursor's adsorption energy on the layer with one molecule missing, in eV", "methods_and_checks": ["Plane-wave PAW DFT on slabs in the DFT code. Learned potentials proposed the structures, r²SCAN+rVV10 converged them, and any other method is a single point on those. Energies have no zero-point terms. Each member has the fastest of its searched reactions, by transition-state theory at 250 °C and 10 Pa, so the sort can change along the series. A product can fall back until its by-product leaves, or until a further step uses it up, which is assumed to take a second. An H atom that splits off an arriving molecule on a metal is assumed not to return. The layer is one packing in a small periodic cell, on an ideal slab, and a missing molecule repeats in every cell. A real layer has a range of gaps, and boundaries and dirt, and can spread aside to make room. A co-reactant can also change it, as by hydrolysing a silane's remaining ligands. So these numbers don't say whether a real film grows. No barrier in a layer has been checked against a measurement. Forty cases on layers were searched again, from another seed and with twice the effort. In r²SCAN+rVV10, 76 bound states moved by 0.06 eV on average (5% of the binding), and three were lower by 0.2 to 0.9 eV. 126 reactions' tops moved by 0.15 eV (13% of their mean distance from the gas's level): 12 were lower by 0.2 to 1.3 eV, and 14 higher by 0.2 to 1.0. So the fastest rate at 250 °C moved over a hundredfold on 17 of 75 faces. Both searches share their potentials and their rules for sites, and can miss the same path. These are calculated steps on ideal slabs, and no forecast of whether or where a film grows, even where the methods agree. A rule that we built on such steps called 22 of 50 published cases of selective deposition rightly (44%), where always saying “no selectivity” gets 25."], "members": [{"member": "bare Cu(111)", "r²SCAN+rVV10": -0.47, "rev-vdW-DF2": -0.44, "optB88-vdW": -0.64}, {"member": "bare Ru(0001)", "note": "No sound bound state of the whole precursor was found, but a pose reacted as DFT relaxed it."}, {"member": "bare TiN(100)", "r²SCAN+rVV10": -0.72, "rev-vdW-DF2": -0.6, "optB88-vdW": -0.84}], "agreement": {"margin": 0.1, "all methods": {"on_each_member's_sign": {"agree": 2, "disagree": 0}, "on_each_pair's_order": {"agree": 1, "disagree": 0}}, "rev-vdW-DF2 against r²SCAN+rVV10": {"on_each_member's_sign": {"agree": 2, "disagree": 0}, "on_each_pair's_order": {"agree": 1, "disagree": 0}, "mean_difference": 0.075, "mean_absolute_difference_as_percent_of_the_mean_size": 12.6, "mean_absolute_difference_in_changes_between_members_as_percent_of_their_mean_size": 36.0}, "optB88-vdW against r²SCAN+rVV10": {"on_each_member's_sign": {"agree": 2, "disagree": 0}, "on_each_pair's_order": {"agree": 1, "disagree": 0}, "mean_difference": -0.145, "mean_absolute_difference_as_percent_of_the_mean_size": 24.4, "mean_absolute_difference_in_changes_between_members_as_percent_of_their_mean_size": 20.0}}}, {"quantity": "the energy of the fastest reaction's top on the layer with one molecule missing, from the reactants, in eV", "methods_and_checks": ["Plane-wave PAW DFT on slabs in the DFT code. Learned potentials proposed the structures, r²SCAN+rVV10 converged them, and any other method is a single point on those. Energies have no zero-point terms. Each member has the fastest of its searched reactions, by transition-state theory at 250 °C and 10 Pa, so the sort can change along the series. A product can fall back until its by-product leaves, or until a further step uses it up, which is assumed to take a second. An H atom that splits off an arriving molecule on a metal is assumed not to return. The layer is one packing in a small periodic cell, on an ideal slab, and a missing molecule repeats in every cell. A real layer has a range of gaps, and boundaries and dirt, and can spread aside to make room. A co-reactant can also change it, as by hydrolysing a silane's remaining ligands. So these numbers don't say whether a real film grows. No barrier in a layer has been checked against a measurement. Forty cases on layers were searched again, from another seed and with twice the effort. In r²SCAN+rVV10, 76 bound states moved by 0.06 eV on average (5% of the binding), and three were lower by 0.2 to 0.9 eV. 126 reactions' tops moved by 0.15 eV (13% of their mean distance from the gas's level): 12 were lower by 0.2 to 1.3 eV, and 14 higher by 0.2 to 1.0. So the fastest rate at 250 °C moved over a hundredfold on 17 of 75 faces. Both searches share their potentials and their rules for sites, and can miss the same path. These are calculated steps on ideal slabs, and no forecast of whether or where a film grows, even where the methods agree. A rule that we built on such steps called 22 of 50 published cases of selective deposition rightly (44%), where always saying “no selectivity” gets 25."], "members": [{"member": "bare Cu(111)", "note": "TiI₄ → TiI₃* + I*.", "r²SCAN+rVV10": 0.21, "rev-vdW-DF2": 0.5, "optB88-vdW": 0.25}, {"member": "bare Ru(0001)", "note": "TiI₄ → TiI₃* + I*. Somewhere on its path other bonds changed too, or an inhibitor was pushed up.", "r²SCAN+rVV10": -5.86, "rev-vdW-DF2": -5.14, "optB88-vdW": -4.95}, {"member": "bare TiN(100)", "note": "TiI₄ → TiI₃* + I*. Its top is a constrained structure, and no saddle.", "r²SCAN+rVV10": -0.1, "rev-vdW-DF2": 0.1, "optB88-vdW": -0.18}], "agreement": {"margin": 0.1, "all methods": {"on_each_member's_sign": {"agree": 2, "disagree": 0, "too_close_to_tell": 1}, "on_each_pair's_order": {"agree": 3, "disagree": 0}}, "rev-vdW-DF2 against r²SCAN+rVV10": {"on_each_member's_sign": {"agree": 2, "disagree": 0, "too_close_to_tell": 1}, "on_each_pair's_order": {"agree": 3, "disagree": 0}, "mean_difference": 0.403, "mean_absolute_difference_as_percent_of_the_mean_size": 19.6, "mean_absolute_difference_in_changes_between_members_as_percent_of_their_mean_size": 8.6}, "optB88-vdW against r²SCAN+rVV10": {"on_each_member's_sign": {"agree": 2, "disagree": 0, "too_close_to_tell": 1}, "on_each_pair's_order": {"agree": 3, "disagree": 0}, "mean_difference": 0.29, "mean_absolute_difference_as_percent_of_the_mean_size": 16.7, "mean_absolute_difference_in_changes_between_members_as_percent_of_their_mean_size": 16.3}}}]}